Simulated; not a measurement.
{"formula": "Cs5CoO2Te", "space_group": "P4/mmm", "property": "effective masses", "method": {"name": "r²SCAN+rVV10 without spin–orbit coupling or phonons, as the bare bands' conductivity masses, averaged over each edge's carriers at 300 K", "program": "The DFT code and BoltzTraP2 26.3.1", "known_error": "We have no test on magnets or on bands as narrow as its holes', whose masses depend strongly on the functional, and whose real carriers often hop as small polarons."}, "notes": ["A carrier's mass is the harmonic mean over directions.", "The distance to the next band is the least at one k-point, among the states within 0.1 eV of the edge.", "Spin–orbit coupling on its heavy atoms can change the masses markedly.", "The moments are held in their order, which a real crystal may have lost at 300 K. Another order, even of nearly the same energy, can halve or double a heavy mass.", "Values are capped at 50 mₑ. A heavier mass is only rough, and the interpolation's noise can make it far too light.", "The remaining notes are on the crystal's structure and ground state.", "Without a U, the gap in r²SCAN+rVV10 of a compound with moments on an open d shell can be several times too narrow.", "r²SCAN+rVV10 can choose the wrong magnetic order, or give one to a crystal that really has none."], "caution": "Some of these results are doubtful; see the notes after them.", "structure": {"cell": {"a": 5.917, "c": 9.473}, "sites": [["Cs", "1a", 0, 0, 0], ["Cs", "4i", 0, 0.5, 0.2779], ["Co", "1b", 0, 0, 0.5], ["O", "2g", 0, 0, 0.317], ["Te", "1c", 0.5, 0.5, 0]], "relaxed_in": "r²SCAN+rVV10", "starting_structure": "a guess, made by putting other elements into another crystal's structure, and relaxing or resizing it with learned potentials"}, "values": {"electron_mass_mₑ": 0.95, "electron_masses_by_direction_mₑ": {"in the ab plane": 1.5, "along c": 0.55}, "electron_density_of_states_mass_mₑ": 1.0, "effective_density_of_conduction_states_at_300_K_per_cm3": 2.5e+19, "distance_to_the_next_conduction_band_of_its_spin_eV": 0.14, "hole_mass_mₑ": 20, "hole_masses_by_direction_mₑ": {"in the ab plane": 13, "along c": "over 50"}, "hole_density_of_states_mass_mₑ": 9.7, "effective_density_of_valence_states_at_300_K_per_cm3": 7.6e+20, "distance_to_the_next_valence_band_of_its_spin_eV": 0.04}, "ground_state": {"method": "r²SCAN+rVV10", "program": "dft", "energy_above_hull_meV_per_atom": 0, "magnetic_order": "antiferromagnetic"}, "notes_on_the_results": {"notes": ["Holes: 13.3 mₑ in the ab plane and over 1500 along c, with a harmonic mean of 19.8. Their density-of-states mass, with all bands and valleys, is 9.68 mₑ. At the edge's own wavevector, the next band of its spin lies 0.13 eV lower. Among the states within 0.1 eV of the edge, that vertical distance falls to about 0.04 eV.", "The gap of these bands, 0.51 eV, is well under HSE06's, 1.91, but HSE06 can overstate the gaps of such compounds, so either may be the nearer.", "The real crystal may be a metal, without these band edges.", "The magnetic cell is twice as large as the crystal's primitive cell. That folds the bands, so the next band can be the same one, brought from another wavevector."]}, "run_times": {"this_property": ["r²SCAN+rVV10 single point with band energies, 7 runs (18 atoms, 75 k-points, spin-polarised): from 6 s (bands at 1 k-point) to 2.8 min (bands at 320 k-points) on 16 vCPUs, summing to 8.1 min.", "BoltzTraP2, band interpolation and Boltzmann transport (18 atoms, 8 bands, 218 irreducible k-points): 6 s on 4 vCPUs (AMD EPYC).", "Together these used 2.2 vCPU-hours."]}}